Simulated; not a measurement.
{"formula": "Bi4Nb2O11", "space_group": "P-1", "property": "effective masses", "method": {"name": "r²SCAN without spin–orbit coupling or phonons, as the bare bands' conductivity masses, averaged over each edge's carriers at 300 K", "program": "The DFT code and BoltzTraP2 26.3.1", "known_error": "We have no test on bands as narrow as its holes', whose masses depend strongly on the functional, and whose real carriers often hop as small polarons, while in our tests the electrons' masses of 12 semiconductors were 8% off HSE06's."}, "notes": ["A carrier's mass is the harmonic mean over directions.", "The distance to the next band is the least at one k-point, among the states within 0.1 eV of the edge.", "Spin–orbit coupling on its heavy atoms can change the masses markedly.", "Values are capped at 50 mₑ. A heavier mass is only rough, and the interpolation's noise can make it far too light.", "Coordinates of k are in the reciprocal axes of the conventional cell."], "values": {"electron_mass_mₑ": 1.7, "electron_masses_by_direction_mₑ": {"at 4° from the normal to the ac plane": 0.76, "at 4° from c": 2.2, "along a": "over 50"}, "electron_density_of_states_mass_mₑ": 3.3, "effective_density_of_conduction_states_at_300_K_per_cm3": 1.5e+20, "conduction_bottom_at": "zone-boundary point k = (0.5, 0, 0)", "distance_to_the_next_conduction_band_eV": 0.39, "hole_mass_mₑ": 5.3, "hole_masses_by_direction_mₑ": {"at 11° from b": 2.5, "at 16° from [1−11]": 10, "at 27° from [10−1]": 16}, "hole_density_of_states_mass_mₑ": 8.4, "effective_density_of_valence_states_at_300_K_per_cm3": 6.1e+20, "valence_top_at": "near k = (0.07, −0.11, 0.17)", "distance_to_the_next_valence_band_eV": 0.01}, "structure": {"cell": {"a": 6.627, "b": 7.693, "c": 9.901, "alpha": 79.13, "beta": 89.81, "gamma": 89.76}, "sites": [["Bi", "2i", 0.075, 0.0537, 0.3165], ["Bi", "2i", 0.1247, 0.551, 0.3332], ["Bi", "2i", 0.2495, 0.8715, 0.0228], ["Bi", "2i", 0.2659, 0.3763, 0.0211], ["Nb", "2i", 0.4021, 0.1932, 0.6919], ["Nb", "2i", 0.41, 0.6935, 0.6834], ["O", "2i", 0.0415, 0.0907, 0.1041], ["O", "2i", 0.1027, 0.6125, 0.1187], ["O", "2i", 0.1314, 0.6517, 0.6703], ["O", "2i", 0.1333, 0.2612, 0.6492], ["O", "2i", 0.2819, 0.8523, 0.264], ["O", "2i", 0.2804, 0.2736, 0.2618], ["O", "2i", 0.3431, 0.945, 0.7128], ["O", "2i", 0.3902, 0.1754, 0.8935], ["O", "2i", 0.4128, 0.6353, 0.9024], ["O", "2i", 0.4876, 0.4525, 0.6854], ["O", "2i", 0.4923, 0.7819, 0.5001]], "relaxed_in": "r²SCAN", "starting_structure": "a guess, made by putting other elements into another crystal's structure, and relaxing or resizing it with learned potentials"}, "ground_state": {"method": "r²SCAN", "program": "dft", "energy_above_hull_meV_per_atom": 0, "magnetic_order": "none"}, "notes_on_the_results": {"notes": ["Electrons, whose edge lies at the zone-boundary point k = (0.5, 0, 0): 0.76 mₑ at 4° from the normal to the ac plane, 2.25 at 4° from c and 160 along a, with a harmonic mean of 1.69. Their density-of-states mass, with all bands and valleys, is 3.32 mₑ. At the edge's own wavevector, the next band lies 0.47 eV higher. Among the states within 0.1 eV of the edge, that vertical distance falls to about 0.39 eV.", "The remaining notes are on the crystal's structure and ground state.", "Without spin–orbit coupling, a wide gap in r²SCAN of an oxide of Bi is typically within about 10% of the measured edge of absorption."]}, "run_times": {"this_property": ["r²SCAN single point with band energies, 6 runs (34 atoms, 18 k-points): from 6 s (bands at 1 k-point) to 80 s (bands at 320 k-points) on 16 vCPUs (AMD EPYC), summing to 5.1 min.", "BoltzTraP2, band interpolation and Boltzmann transport (34 atoms, 6 bands, 599 irreducible k-points): 9 s on 4 vCPUs (AMD EPYC).", "Together these used 82 vCPU-minutes."]}}